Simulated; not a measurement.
{"formula": "NiAlCr4S8", "space_group": "F-43m", "property": "Bader charges", "method": {"name": "r²SCAN, with Bader's analysis of the density", "program": "our DFT code", "known_error": "In our tests on over 100 crystals, our DFT code's and VASP's mean charges of an element differed by 0.01 e in the median, and by about 0.3 e at most, in perchlorates, where our DFT code's match a calculation with all the electrons."}, "notes": ["Sites are numbered by element in the order of the structure's list, and are given only where an element's atoms differ by 0.05 e or more.", "A Bader charge is not an oxidation state: in a salt it's usually smaller, and in an alloy it also counts how the atoms share the space.", "Our own script averages the atoms' charges, and gives any maximum of the density on a bond between two like atoms of a non-metal or metalloid to those atoms.", "The remaining notes are on the crystal's structure and ground state.", "r²SCAN's large moments can open a gap in a chalcogenide or pnictide of Fe, Co or Ni that is really a metal, as FeSe is, though a real gap may also be over twice as wide.", "r²SCAN can choose the wrong magnetic order, or give one to a crystal that really has none."], "caution": "The crystal's structure or ground state is in some doubt; see the notes after the results.", "values": {"mean_charges_e": {"Ni": 0.63, "Al": 2.34, "Cr": 1.4, "S": -1.07}, "charges_of_unlike_sites_e": {"S1": -1.21, "S2": -0.93}, "mean_basin_volumes_Å3": {"Ni": 13.3, "Al": 5.5, "Cr": 9.6, "S": 23.0}}, "structure": {"cell": {"a": 9.886}, "sites": [["Ni", "4a", 0, 0, 0], ["Al", "4c", 0.25, 0.25, 0.25], ["Cr", "16e", 0.6303, 0.6303, 0.6303], ["S", "16e", 0.3828, 0.3828, 0.3828], ["S", "16e", 0.8699, 0.8699, 0.8699]], "relaxed_in": "r²SCAN", "starting_structure": "a guess, made by putting other elements into another crystal's structure, and relaxing or resizing it with learned potentials"}, "ground_state": {"method": "r²SCAN", "program": "our DFT code", "energy_above_hull_meV_per_atom": 0, "magnetic_order": "antiferromagnetic"}, "notes_on_the_results": {"notes": ["The remaining notes are on the crystal's structure and ground state.", "In its magnetic order, a distortion strains the crystal by up to 1.9% and shifts atoms by up to 0.08 Å, which is averaged out in the structure that is given."]}, "run_times": {"this_property": ["Our DFT code, r²SCAN single point with Bader charges (28 atoms, 96 k-points, spin-polarised): 37 s on 16 vCPUs (AMD EPYC)."]}}